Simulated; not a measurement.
{"property": "how strain changes a hop's barrier", "host": "α-quartz", "formula": "SiO2", "defect": "an interstitial Ar", "symbol": "Ar_i", "method": "Plane-wave PAW DFT, in a supercell of 144 sites with one k-point away from Γ, Gaussian smearing of 0.01 eV and no symmetry, at 0 K and without vibrations, dispersion or spin–orbit coupling. The starts are the lowest form and the highest saddle of the lowest path for long-range travel that a search with elastic bands had found in r²SCAN, without strain and with an older build. r²SCAN relaxed the atoms to 0.005 eV/Å without strain, and to 0.01 at each strain of the series. The saddle, to twice those forces, came from a minimum-mode search that tested its curvature and order once but not its ends, and was mostly followed by relaxations across that mode and our own Newton steps along it. HSE06 and PBEsol each moved the atoms again, without strain. Each method has its own lattice and elastic constants, and its cutoff's middle is 570 eV in r²SCAN, 510 eV in HSE06 and 510 eV in PBEsol. Each relaxed cell was searched for lower electronic states. A strained one starts from the unstrained structure and magnetic order, so another form may come lower under strain. Dipoles come from the stress less the perfect supercell's, averaged over the defect's own symmetry.", "no_result": "In this supercell r²SCAN's search didn't end on that hop's saddle, above its lowest form.", "run_times": ["r²SCAN relaxation and search for lower states of the perfect supercell, in the DFT code (144 atoms): 97 s on 8 vCPUs (AMD EPYC).", "r²SCAN relaxation and search for lower states, in the DFT code (145 atoms): 187 s on 8 vCPUs (AMD EPYC).", "r²SCAN relaxations and searches for lower states under strain of the perfect supercell, in the DFT code, 5 runs (144 atoms): 147 to 279 s each on 8 vCPUs (AMD EPYC).", "r²SCAN relaxations and searches for lower states under strain, in the DFT code (145 atoms): 859 s on 8 vCPUs (AMD EPYC).", "r²SCAN saddle search and search for lower states, in the DFT code (145 atoms): 850 s on 8 vCPUs (AMD EPYC).", "r²SCAN saddle searches and searches for lower states under strain, in the DFT code (145 atoms): 1,224 s on 8 vCPUs (AMD EPYC).", "HSE06 relaxation and search for lower states of the perfect supercell, in the DFT code (144 atoms): 24 s on one H200.", "HSE06 relaxation and search for lower states, in the DFT code (145 atoms): 21 s on one H200.", "HSE06 saddle search and search for lower states, in the DFT code (145 atoms): 55 s on one H200.", "PBEsol relaxation and search for lower states of the perfect supercell, in the DFT code (144 atoms): 44 s on 8 vCPUs (AMD EPYC).", "PBEsol relaxation and search for lower states, in the DFT code (145 atoms): 85 s on 8 vCPUs (AMD EPYC).", "PBEsol saddle search and search for lower states, in the DFT code (145 atoms): 106 s on 8 vCPUs (AMD EPYC)."]}